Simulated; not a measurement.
{"formula": "Rb2SeOF4", "space_group": "Cmcm", "property": "effective masses", "method": {"name": "r²SCAN without spin–orbit coupling or phonons, as the bare bands' conductivity masses, averaged over each edge's carriers at 300 K", "program": "The DFT code and BoltzTraP2 26.3.1"}, "notes": ["A carrier's mass is the harmonic mean over directions.", "The distance to the next band is the least at one k-point, among the states within 0.1 eV of the edge.", "Values are capped at 50 mₑ. A heavier mass is only rough, and the interpolation's noise can make it far too light.", "Coordinates of k are in the reciprocal axes of the conventional cell.", "The remaining notes are on the crystal's structure and ground state.", "The gap of a halide in r²SCAN is typically 25 to 35% too narrow, by our tests."], "caution": "Some of these results are doubtful; see the notes after them.", "values": {"electron_mass_mₑ": 3.3, "electron_masses_by_direction_mₑ": {"along a": 1.6, "along c": 4.7, "along b": 22}, "electron_density_of_states_mass_mₑ": 7.3, "effective_density_of_conduction_states_at_300_K_per_cm3": 5e+20, "conduction_bottom_at": "near k = (0, 0.93, 0.28)", "distance_to_the_next_conduction_band_eV": 0.0, "hole_mass_mₑ": 17, "hole_masses_by_direction_mₑ": {"along a": 8.5, "along c": 16, "along b": "over 50"}, "hole_density_of_states_mass_mₑ": 21, "effective_density_of_valence_states_at_300_K_per_cm3": 2.4e+21, "valence_top_at": "near k = (0.41, 0.11, 0)", "distance_to_the_next_valence_band_eV": 0.0}, "structure": {"cell": {"a": 6.222, "b": 13.742, "c": 6.782}, "sites": [["Rb", "4c", 0, 0.0468, 0.25], ["Rb", "4c", 0, 0.7393, 0.25], ["Se", "4c", 0, 0.3823, 0.25], ["O", "4c", 0, 0.2651, 0.25], ["F", "16h", 0.23, 0.388, 0.0462]], "relaxed_in": "r²SCAN", "starting_structure": "a guess, made by putting other elements into another crystal's structure, and relaxing or resizing it with learned potentials"}, "ground_state": {"method": "r²SCAN", "program": "dft", "energy_above_hull_meV_per_atom": 0, "magnetic_order": "none"}, "notes_on_the_results": {"notes": ["Holes, whose edge lies at a point near k = (0.41, 0.11, 0): 8.54 mₑ along a, 16.4 along c and 660 along b, with a harmonic mean of 16.7. Their density-of-states mass, with all bands and valleys, is 20.8 mₑ. At the edge's own wavevector, the next band lies 0.04 eV lower. Among the states within 0.1 eV of the edge, that vertical distance falls to zero."], "on_the_method": {"known_error": "We have no test on bands as narrow as its electrons' and holes', whose masses depend strongly on the functional, and whose real carriers often hop as small polarons."}}, "run_times": {"this_property": ["r²SCAN single point with band energies, 2 runs (16 atoms, 36 k-points): 15 s (bands at 2 k-points) and 26 s (bands at 40 k-points) on 4 vCPUs (Intel Xeon).", "r²SCAN single point with band energies, 5 runs (16 atoms, 36 k-points): from 8 s (bands at 256 k-points) to 29 s (bands at 320 k-points) on 16 vCPUs, summing to 81 s.", "BoltzTraP2, band interpolation and Boltzmann transport (16 atoms, 10 bands, 655 irreducible k-points): 26 s on 4 vCPUs (AMD EPYC).", "Together these used 26 vCPU-minutes."]}}